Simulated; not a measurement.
{"formula": "Ac2GeMoO8", "space_group": "I-4", "property": "effective masses", "method": {"name": "r²SCAN without spin–orbit coupling or phonons, as the bare bands' conductivity masses, averaged over each edge's carriers at 300 K", "program": "The DFT code and BoltzTraP2 26.3.1"}, "notes": ["A carrier's mass is the harmonic mean over directions.", "The distance to the next band is the least at one k-point, among the states within 0.1 eV of the edge.", "Spin–orbit coupling on its heavy atoms can change the masses markedly.", "Coordinates of k are in the reciprocal axes of the conventional cell.", "The remaining notes are on the crystal's structure and ground state.", "The gap in r²SCAN is typically 20 to 30% too narrow, by our tests."], "caution": "Some of these results are doubtful; see the notes after them.", "values": {"electron_mass_mₑ": 4.9, "electron_masses_by_direction_mₑ": {"in the ab plane": 3.4, "along c": 47}, "electron_density_of_states_mass_mₑ": 9.8, "effective_density_of_conduction_states_at_300_K_per_cm3": 7.7e+20, "conduction_bottom_at": "zone-boundary point k = (0.5, 0.5, 0)", "distance_to_the_next_conduction_band_eV": 0.08, "hole_mass_mₑ": 7.6, "hole_masses_by_direction_mₑ": {"in the ab plane": 7.9, "along c": 7.2}, "hole_density_of_states_mass_mₑ": 17, "effective_density_of_valence_states_at_300_K_per_cm3": 1.8e+21, "valence_top_at": "near k = (0.28, 0.21, 1)", "distance_to_the_next_valence_band_eV": 0.0}, "structure": {"cell": {"a": 5.393, "c": 12.134}, "sites": [["Ac", "2a", 0, 0, 0], ["Ac", "2c", 0, 0.5, 0.25], ["Ge", "2b", 0, 0, 0.5], ["Mo", "2d", 0, 0.5, 0.75], ["O", "8g", 0.1289, 0.2527, 0.8269], ["O", "8g", 0.1409, 0.7646, 0.4181]], "relaxed_in": "r²SCAN", "starting_structure": "a guess, made by putting other elements into another crystal's structure, and relaxing or resizing it with learned potentials"}, "ground_state": {"method": "r²SCAN", "program": "dft", "energy_above_hull_meV_per_atom": 0, "magnetic_order": "none"}, "notes_on_the_results": {"notes": ["With spin–orbit coupling the valence top is at Γ, so the holes' masses may differ from these."], "on_the_method": {"known_error": "We have no test on bands as narrow as its electrons' and holes', whose masses depend strongly on the functional, and whose real carriers often hop as small polarons."}}, "run_times": {"this_property": ["r²SCAN single point with band energies, 3 runs (12 atoms, 75 k-points): from 22 s (bands at 1 k-point) to 69 s (bands at 49 k-points) on 4 vCPUs (Intel Xeon), summing to 2.0 min.", "r²SCAN single point with band energies, 4 runs (12 atoms, 75 k-points): from 16 s to 44 s (both of those: bands at 320 k-points) on 16 vCPUs, summing to 2.2 min.", "BoltzTraP2, band interpolation and Boltzmann transport (12 atoms, 7 bands, 525 irreducible k-points): 25 s on 4 vCPUs (AMD EPYC).", "Together these used 45 vCPU-minutes."]}}